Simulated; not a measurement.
{"series": "Wet etching by H₃O⁺ (hydrolysis), with 3 further water molecules: Ge(SiH₃)–SiH₃, with H or OH on the centre", "what_changes": "the number of OH groups on the centre", "about": "These values are gathered from the members' own records, and the series may have further members that aren't given here. A pair of members is compared in the methods that have both. The methods disagree on it if two put it in opposite orders, each by more than any stated margin, and it's otherwise too close to tell if one is within that margin. Signs are counted likewise. A percentage is null where the mean size is within the margin. Agreement between methods doesn't show that they're right.", "quantities": [{"quantity": "the free-energy barrier at 25 °C, in kJ/mol, as the largest rise from the separate reactants, their complex or an intermediate", "methods_and_checks": ["Each cluster is a free molecule, whose name gives the bond that breaks after a dash, or as atoms 1 and 2 of its SMILES, and one step's rate isn't a film's etch rate. The functionals' values are def2-TZVPD single points by PySCF 2.15.1, in SMD water unless another continuum is named, on B3LYP-D4's structures, which a learned potential proposed, and with B3LYP-D4's vibrations. Any CCSD(T) is Psi4 1.11's DLPNO, with MP2's correction to the basis limit and ωB97M-V's solvation. The separate reactants are the cluster alone, and the etchant with its waters, each at 1 mol/L but for water, which is pure. Every method's barrier is along the path whose top is the lowest found by ωB97M-V, though it may start from a minimum beside that path, and every method's highest free energy is on that same path, which needn't be the lowest by the other methods. These calculations missed their check against measurements. ωB97M-V's barriers are 13 kJ/mol (17%) off on average for molecules in water, and order 49 of 53 clearly different pairs rightly, but its differences are about as far off as the measured ones are large. Against films' etch rates it's 27 kJ/mol (30%) off for Si, Ge and their compounds, and 44 (54%) too low for metals' oxides. It orders only 24 of 35 clear pairs of films rightly, and wrongly makes nitride faster than silica in dilute HF, and Ge slower than Si in H₂O₂.", "Water's own path also runs in such a bath, so a barrier above water's doesn't mean that this etchant slows the step.", {"for": ["GeH(SiH₃)(OH)–SiH₃", "Ge(SiH₃)(OH)₂–SiH₃"], "about": "H₃O⁺ has to stay beside the bond, and one of its own few waters attacks, so its barrier is probably higher than in a bath. "}], "members": [{"member": "GeH₂(SiH₃)–SiH₃", "note": "Direct.", "ωB97M-V": 204.9, "PBE0-D3(BJ)": 198.6, "r²SCAN-D4": 190.6, "LC-ωPBE-D3(BJ)": 210.9, "ωB97M-V in C-PCM": 207.7}, {"member": "GeH(SiH₃)(OH)–SiH₃", "note": "Direct. Its record lists a doubt.", "ωB97M-V": 184.6, "PBE0-D3(BJ)": 179.6, "r²SCAN-D4": 177.8, "LC-ωPBE-D3(BJ)": 194.6, "ωB97M-V in C-PCM": 196.1}, {"member": "Ge(SiH₃)(OH)₂–SiH₃", "note": "Direct.", "ωB97M-V": 193.7, "PBE0-D3(BJ)": 185.3, "r²SCAN-D4": 182.5, "LC-ωPBE-D3(BJ)": 205.5, "ωB97M-V in C-PCM": 207.1}], "agreement": {"margin": 4.0, "all methods": {"on_each_member's_sign": {"agree": 3, "disagree": 0}, "on_each_pair's_order": {"agree": 2, "disagree": 0, "too_close_to_tell": 1}}, "PBE0-D3(BJ) against ωB97M-V": {"on_each_member's_sign": {"agree": 3, "disagree": 0}, "on_each_pair's_order": {"agree": 3, "disagree": 0}, "mean_difference": -6.57, "mean_absolute_difference_as_percent_of_the_mean_size": 3.4, "mean_absolute_difference_in_changes_between_members_as_percent_of_their_mean_size": 16.7}, "r²SCAN-D4 against ωB97M-V": {"on_each_member's_sign": {"agree": 3, "disagree": 0}, "on_each_pair's_order": {"agree": 3, "disagree": 0}, "mean_difference": -10.8, "mean_absolute_difference_as_percent_of_the_mean_size": 5.5, "mean_absolute_difference_in_changes_between_members_as_percent_of_their_mean_size": 36.9}, "LC-ωPBE-D3(BJ) against ωB97M-V": {"on_each_member's_sign": {"agree": 3, "disagree": 0}, "on_each_pair's_order": {"agree": 3, "disagree": 0}, "mean_difference": 9.27, "mean_absolute_difference_as_percent_of_the_mean_size": 4.8, "mean_absolute_difference_in_changes_between_members_as_percent_of_their_mean_size": 28.6}, "ωB97M-V in C-PCM against ωB97M-V": {"on_each_member's_sign": {"agree": 3, "disagree": 0}, "on_each_pair's_order": {"agree": 2, "disagree": 0, "too_close_to_tell": 1}, "mean_difference": 9.23, "mean_absolute_difference_as_percent_of_the_mean_size": 4.7, "mean_absolute_difference_in_changes_between_members_as_percent_of_their_mean_size": 52.2}}}, {"quantity": "the path's highest free energy above the separate reactants at 25 °C, in kJ/mol", "methods_and_checks": ["Each cluster is a free molecule, whose name gives the bond that breaks after a dash, or as atoms 1 and 2 of its SMILES, and one step's rate isn't a film's etch rate. The functionals' values are def2-TZVPD single points by PySCF 2.15.1, in SMD water unless another continuum is named, on B3LYP-D4's structures, which a learned potential proposed, and with B3LYP-D4's vibrations. Any CCSD(T) is Psi4 1.11's DLPNO, with MP2's correction to the basis limit and ωB97M-V's solvation. The separate reactants are the cluster alone, and the etchant with its waters, each at 1 mol/L but for water, which is pure. Every method's barrier is along the path whose top is the lowest found by ωB97M-V, though it may start from a minimum beside that path, and every method's highest free energy is on that same path, which needn't be the lowest by the other methods. These calculations missed their check against measurements. ωB97M-V's barriers are 13 kJ/mol (17%) off on average for molecules in water, and order 49 of 53 clearly different pairs rightly, but its differences are about as far off as the measured ones are large. Against films' etch rates it's 27 kJ/mol (30%) off for Si, Ge and their compounds, and 44 (54%) too low for metals' oxides. It orders only 24 of 35 clear pairs of films rightly, and wrongly makes nitride faster than silica in dilute HF, and Ge slower than Si in H₂O₂.", "Water's own path also runs in such a bath, so a barrier above water's doesn't mean that this etchant slows the step.", {"for": ["GeH(SiH₃)(OH)–SiH₃", "Ge(SiH₃)(OH)₂–SiH₃"], "about": "H₃O⁺ has to stay beside the bond, and one of its own few waters attacks, so its barrier is probably higher than in a bath. "}], "members": [{"member": "GeH₂(SiH₃)–SiH₃", "ωB97M-V": 204.9, "PBE0-D3(BJ)": 198.6, "r²SCAN-D4": 190.6, "LC-ωPBE-D3(BJ)": 210.9, "ωB97M-V in C-PCM": 207.7}, {"member": "GeH(SiH₃)(OH)–SiH₃", "ωB97M-V": 184.6, "PBE0-D3(BJ)": 179.6, "r²SCAN-D4": 177.8, "LC-ωPBE-D3(BJ)": 194.6, "ωB97M-V in C-PCM": 196.1}, {"member": "Ge(SiH₃)(OH)₂–SiH₃", "ωB97M-V": 193.7, "PBE0-D3(BJ)": 185.3, "r²SCAN-D4": 182.5, "LC-ωPBE-D3(BJ)": 205.5, "ωB97M-V in C-PCM": 207.1}], "agreement": {"margin": 4.0, "all methods": {"on_each_member's_sign": {"agree": 3, "disagree": 0}, "on_each_pair's_order": {"agree": 2, "disagree": 0, "too_close_to_tell": 1}}, "PBE0-D3(BJ) against ωB97M-V": {"on_each_member's_sign": {"agree": 3, "disagree": 0}, "on_each_pair's_order": {"agree": 3, "disagree": 0}, "mean_difference": -6.57, "mean_absolute_difference_as_percent_of_the_mean_size": 3.4, "mean_absolute_difference_in_changes_between_members_as_percent_of_their_mean_size": 16.7}, "r²SCAN-D4 against ωB97M-V": {"on_each_member's_sign": {"agree": 3, "disagree": 0}, "on_each_pair's_order": {"agree": 3, "disagree": 0}, "mean_difference": -10.8, "mean_absolute_difference_as_percent_of_the_mean_size": 5.5, "mean_absolute_difference_in_changes_between_members_as_percent_of_their_mean_size": 36.9}, "LC-ωPBE-D3(BJ) against ωB97M-V": {"on_each_member's_sign": {"agree": 3, "disagree": 0}, "on_each_pair's_order": {"agree": 3, "disagree": 0}, "mean_difference": 9.27, "mean_absolute_difference_as_percent_of_the_mean_size": 4.8, "mean_absolute_difference_in_changes_between_members_as_percent_of_their_mean_size": 28.6}, "ωB97M-V in C-PCM against ωB97M-V": {"on_each_member's_sign": {"agree": 3, "disagree": 0}, "on_each_pair's_order": {"agree": 2, "disagree": 0, "too_close_to_tell": 1}, "mean_difference": 9.23, "mean_absolute_difference_as_percent_of_the_mean_size": 4.7, "mean_absolute_difference_in_changes_between_members_as_percent_of_their_mean_size": 52.2}}}]}